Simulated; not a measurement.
{"subject": "Segregation of Ti to the Σ5 (310)[001] symmetric tilt boundary of Cu (fcc)", "series": ["Guests at the Σ5 (310)[001] symmetric tilt boundary of Cu (fcc), in which the guest changes", "Ti at the grain boundaries of Cu (fcc), in which the boundary changes", "Ti at the Σ5 (310)[001] symmetric tilt boundary of fcc metals, in which the host changes"], "method": "Plane-wave PAW r²SCAN, at a cutoff of 450 eV, with no spin–orbit coupling, zero-point energy or entropy. The periodic cell has 160 sites and one guest for every 0.81 nm² of the boundary, 9.1 Å from its images. Its size is fixed, and its second boundary, whose atoms are held, is 11.6 Å away. The learned potential PET-MAD proposed forms at the boundary from 22 starts. r²SCAN relaxed 7 of those forms, mostly the likeliest to be lowest. The perfect crystal, in a cell of 108 sites, was searched likewise. The starts had the guest both on sites and in holes, and an atom that it replaces goes to the perfect crystal. A guest beside a vacancy wasn't tried, and a large one may lie lower there. Relaxations ran to 0.015 eV/Å, looser than the program's default, on 4 k-points with a Gaussian smearing of 0.25 eV. Each energy is a single point on 32 k-points, at a smearing of 0.15 eV, with a search for lower electronic states, extrapolated to no smearing. In those the program solves a few k-points and interpolates to the rest, which isn't its default, and the search's trials take a coarser mesh. The other cells' meshes are about as dense. The other methods are such single points on r²SCAN's lowest structures, scaled to their own volume of Cu: PBEsol (360 eV, lengths × 0.9964) and RPBE (360 eV, lengths × 1.0269). Neighbours are an element's atoms up to 1.25 times as far as its nearest. A segregation energy is a form's energy less that of the guest's lowest form in the perfect crystal, so a negative one means that the boundary binds it. Whether the guest would dissolve or precipitate isn't tested.", "known_errors": "In our tests on 14 cases in metals, twice the area moved the lowest segregation energy by 0.04 eV on average (6% of the mean size, and at most 0.20 eV), and the change in the work of separation by 0.05 eV on average (5% of the mean size, and at most 0.39 eV). Harder searches on other potentials found a form over 0.05 eV lower, in the bulk or at the boundary, in none of 40 random cases, and on the faces in 1 of 40.", "lab_check": "This sort missed its lab check, of segregation energies in metals. Differences between guests' enthalpies in one metal were off by 0.43 eV, or 139% of their measured size. The median of three of our higher-energy boundaries stood for a polycrystal. Ours is the lowest site's energy at 0 K, while a measurement is made hot, and averages over many sites.", "clean_boundary": {"method": "r²SCAN", "crystal": "fcc", "sigma": 5, "disorientation_deg": 36.87, "energy_J_m2": 0.972, "excess_volume_A": 0.33, "work_of_separation_J_m2": 2.82, "roomiest_hole_radius_A": 2.03, "roomiest_hole_radius_in_the_bulk_A": 1.79, "repeat_in_coincidence_cells": 1, "found_by": "A search of 1,189 trials on interatomic potentials, ranked by the learned PET-MAD, varied the grains' slide, the boundary's number of atoms and its repeat, at the crystal's composition. r²SCAN relaxed the lowest candidates, and this is the lowest of those that ended soundly, or the simplest that ties with it."}, "in_the_perfect_crystal": [{"form": "in place of Cu", "r²SCAN": {"site_without_the_guest": {"neighbours": "12 Cu at a mean 2.53 Å", "Voronoi_volume_A3": 11.4}, "guest_to_neighbours_A": {"Cu": [2.57, 2.57, 2.57, 2.57, 2.57, 2.57, 2.57, 2.57, 2.57, 2.57, 2.57, 2.57]}, "guest_Voronoi_volume_A3": 12.0, "largest_move_of_the_host_A": 0.04, "guest_Bader_charge_e": 1.39, "guest_Hirshfeld_moment_muB": 0.0}, "PBEsol": {"guest_Hirshfeld_moment_muB": 0.0}, "RPBE": {"guest_Hirshfeld_moment_muB": 0.0}}], "at_the_boundary": [{"form": "in place of Cu, on the plane (the roomiest site)", "such_places_per_nm2": 4.95, "r²SCAN": {"site_without_the_guest": {"neighbours": "14 Cu at a mean 2.75 Å", "Voronoi_volume_A3": 14.1}, "guest_to_neighbours_A": {"Cu": [2.65, 2.65, 2.69, 2.69, 2.69, 2.69, 2.83, 2.83, 2.83, 2.84, 2.85, 2.85, 2.87, 2.88]}, "guest_Voronoi_volume_A3": 14.7, "largest_move_of_the_host_A": 0.07, "guest_Bader_charge_e": 1.46, "guest_Hirshfeld_moment_muB": 0.41, "segregation_energy_eV": -0.82}, "PBEsol": {"guest_Hirshfeld_moment_muB": 0.0}, "RPBE": {"guest_Hirshfeld_moment_muB": 0.0}}, {"form": "in place of Cu, 1.6 Å from the plane", "such_places_per_nm2": 9.89, "r²SCAN": {"site_without_the_guest": {"neighbours": "11 Cu at a mean 2.54 Å", "Voronoi_volume_A3": 12.2}, "guest_to_neighbours_A": {"Cu": [2.47, 2.48, 2.56, 2.56, 2.6, 2.64, 2.64, 2.68, 2.68, 2.72, 2.8, 2.91]}, "guest_Voronoi_volume_A3": 13.2, "largest_move_of_the_host_A": 0.16, "guest_Bader_charge_e": 1.42, "guest_Hirshfeld_moment_muB": 0.0, "segregation_energy_eV": -0.23}}, {"form": "in place of Cu, 2.1 Å from the plane", "such_places_per_nm2": 9.89, "r²SCAN": {"site_without_the_guest": {"neighbours": "12 Cu at a mean 2.56 Å", "Voronoi_volume_A3": 11.8}, "guest_to_neighbours_A": {"Cu": [2.47, 2.49, 2.57, 2.57, 2.58, 2.58, 2.61, 2.61, 2.63, 2.64, 2.79, 2.79]}, "guest_Voronoi_volume_A3": 12.6, "largest_move_of_the_host_A": 0.11, "guest_Bader_charge_e": 1.39, "guest_Hirshfeld_moment_muB": 0.0, "segregation_energy_eV": -0.21}}, {"form": "in place of Cu, 2.7 Å from the plane", "such_places_per_nm2": 9.89, "r²SCAN": {"site_without_the_guest": {"neighbours": "12 Cu at a mean 2.55 Å", "Voronoi_volume_A3": 11.6}, "guest_to_neighbours_A": {"Cu": [2.49, 2.49, 2.55, 2.55, 2.56, 2.58, 2.6, 2.6, 2.61, 2.61, 2.63, 2.81]}, "guest_Voronoi_volume_A3": 12.3, "largest_move_of_the_host_A": 0.11, "guest_Bader_charge_e": 1.38, "guest_Hirshfeld_moment_muB": 0.0, "segregation_energy_eV": -0.16}}, {"form": "in place of Cu, 3.3 Å from the plane", "such_places_per_nm2": 9.89, "r²SCAN": {"site_without_the_guest": {"neighbours": "12 Cu at a mean 2.53 Å", "Voronoi_volume_A3": 11.4}, "guest_to_neighbours_A": {"Cu": [2.5, 2.56, 2.56, 2.57, 2.58, 2.58, 2.58, 2.58, 2.59, 2.59, 2.6, 2.6]}, "guest_Voronoi_volume_A3": 12.1, "largest_move_of_the_host_A": 0.1, "guest_Bader_charge_e": 1.39, "guest_Hirshfeld_moment_muB": 0.0, "segregation_energy_eV": -0.03}}, {"form": "in place of Cu, 1.1 Å from the plane", "such_places_per_nm2": 9.89, "r²SCAN": {"site_without_the_guest": {"neighbours": "10 Cu at a mean 2.49 Å", "Voronoi_volume_A3": 11.9}, "guest_to_neighbours_A": {"Cu": [2.33, 2.53, 2.54, 2.55, 2.55, 2.58, 2.59, 2.59, 2.72, 2.72]}, "guest_Voronoi_volume_A3": 13.2, "largest_move_of_the_host_A": 0.16, "guest_Bader_charge_e": 1.34, "guest_Hirshfeld_moment_muB": 0.0, "segregation_energy_eV": 0.14}}, {"form": "in place of Cu, on the plane (the tightest site)", "such_places_per_nm2": 4.95, "r²SCAN": {"site_without_the_guest": {"neighbours": "10 Cu at a mean 2.47 Å", "Voronoi_volume_A3": 11.4}, "guest_to_neighbours_A": {"Cu": [2.48, 2.49, 2.5, 2.51, 2.51, 2.52, 2.6, 2.6, 2.62, 2.63]}, "guest_Voronoi_volume_A3": 12.6, "largest_move_of_the_host_A": 0.13, "guest_Bader_charge_e": 1.31, "guest_Hirshfeld_moment_muB": 0.0, "segregation_energy_eV": 0.39}}], "lowest_form": {"segregation_energy_eV": {"r²SCAN": -0.82, "PBEsol": -0.8, "RPBE": -0.65}, "agreement": "The methods agree on the sign. In r²SCAN, PBEsol and RPBE the boundary binds the guest. They span 0.17 eV, or 21% of the largest."}, "cohesion": {"method": "The cell is parted at the weakest cut that was found for the clean boundary (others may be as weak) by 13 Å of vacuum, with a dipole correction, and relaxed. The change in the work of separation is the guest's energy on the faces less that in its lowest form at the boundary (Rice and Wang's measure), so a positive one strengthens it and a negative one embrittles it. This is ideal brittle parting, with no plasticity, and it matters only as far as the guest gathers there. r²SCAN relaxed 4 of the potential's forms on the faces.", "lab_check": "This sort passed its lab check, of the sign of a guest's effect on cohesion in metals. Most of those measurements are loose, and the size of the change is unchecked.", "with_the_guest_in_its_lowest_form_on_or_just_under_either_face": {"form": "in place of Cu, 2.1 Å beneath the outermost plane of a face", "r²SCAN": {"site_without_the_guest": {"neighbours": "12 Cu at a mean 2.52 Å", "Voronoi_volume_A3": 11.2}, "guest_to_neighbours_A": {"Cu": [2.44, 2.53, 2.53, 2.57, 2.57, 2.57, 2.58, 2.58, 2.58, 2.59, 2.6, 2.61]}, "guest_Voronoi_volume_A3": 11.9, "largest_move_of_the_host_A": 0.12, "guest_Bader_charge_e": 1.39, "guest_Hirshfeld_moment_muB": 0.0, "change_in_work_function_eV": -0.05, "segregation_energy_eV": -0.2}, "PBEsol": {"guest_Hirshfeld_moment_muB": 0.0}, "RPBE": {"guest_Hirshfeld_moment_muB": 0.0}, "change_in_work_of_separation_eV_per_guest": {"r²SCAN": 0.62, "PBEsol": 0.6, "RPBE": 0.44}, "at_this_coverage": {"r²SCAN": {"J_m2": 0.12, "percent_of_the_clean_work": 4.4}}, "agreement": "The methods agree on the sign. In r²SCAN, PBEsol and RPBE it raises the work of separation of the boundary. They span 0.18 eV, or 29% of the largest."}, "with_the_guest_left_where_that_cut_finds_it": {"form": "in place of Cu, 0.2 Å beneath the outermost plane of a face", "r²SCAN": {"site_without_the_guest": {"neighbours": "8 Cu at a mean 2.49 Å"}, "guest_off_that_site_A": 0.31, "guest_to_neighbours_A": {"Cu": [2.56, 2.6, 2.62, 2.63, 2.64, 2.65, 2.67, 2.72]}, "largest_move_of_the_host_A": 0.13, "guest_Bader_charge_e": 1.22, "guest_Hirshfeld_moment_muB": 1.32, "change_in_work_function_eV": -0.14, "segregation_energy_eV": 0.28}, "PBEsol": {"guest_Hirshfeld_moment_muB": 0.74}, "RPBE": {"guest_Hirshfeld_moment_muB": 1.23}, "change_in_work_of_separation_eV_per_guest": {"r²SCAN": 1.1, "PBEsol": 1.22, "RPBE": 1.18}, "at_this_coverage": {"r²SCAN": {"J_m2": 0.22, "percent_of_the_clean_work": 7.7}}, "agreement": "The methods agree on the sign. In r²SCAN, PBEsol and RPBE it raises the work of this parting, which isn't the easiest. They span 0.12 eV, or 10% of the largest."}}, "structure": {"about": "The lowest form at the boundary, relaxed in r²SCAN, in Å, from the guest outwards. The boundary is normal to z.", "cell": [[7.151, 5.654, 0.0], [-7.151, 5.654, 0.0], [0.0, 0.0, 23.268]], "atoms": "Ti 0.00 0.00 0.00; Cu -1.82 -1.92 0.00; Cu 1.82 -1.93 0.00; Cu 1.84 1.59 -1.16; Cu 1.84 1.59 1.16; Cu -1.84 1.58 -1.16; Cu -1.84 1.59 1.16; Cu 1.78 -0.67 2.09; Cu -1.79 -0.67 2.10; Cu 1.78 -0.66 -2.10; Cu -1.79 -0.67 -2.10; Cu 0.00 -2.39 1.54; Cu 0.00 -2.39 -1.55; Cu 0.00 1.00 2.69; Cu 0.00 1.00 -2.70; Cu 3.52 -0.03 -0.01; Cu -3.54 -0.03 0.00; Cu 0.00 3.27 1.53; Cu 0.00 3.27 -1.53; Cu 0.00 -1.25 3.82; Cu -0.01 -1.25 -3.82; Cu 1.83 3.81 0.00; Cu -1.83 3.81 0.00; Cu 3.56 -2.36 1.61; Cu -3.56 -2.36 1.60; Cu 3.56 -2.36 -1.61; Cu -3.57 -2.36 -1.61; Cu 3.58 0.98 2.73; Cu 3.58 0.98 -2.74; Cu -3.59 0.98 2.73; Cu -3.59 0.98 -2.74; Cu 1.78 2.73 3.31; Cu 1.78 2.72 -3.31; Cu -1.79 2.73 -3.31; Cu -1.79 2.73 3.31; Cu -1.80 -4.13 -1.15; Cu 1.80 -4.13 -1.15; Cu 1.80 -4.13 1.15; Cu -1.80 -4.13 1.15; Cu 1.78 -2.93 3.29; Cu 1.78 -2.93 -3.30; Cu -1.78 -2.94 3.29; Cu 1.78 0.44 4.39; Cu -1.79 -2.93 -3.30; Cu -1.79 0.44 4.40; Cu 1.78 0.44 -4.40; Cu -1.79 0.44 -4.40; Cu 3.57 -1.26 3.85; Cu 3.57 -1.25 -3.85; Cu -3.58 -1.26 3.85; Cu 0.00 -4.68 2.71; Cu -3.58 -1.26 -3.85; Cu 0.00 -4.68 -2.71; Cu 0.00 2.13 4.98; Cu -0.01 2.13 -4.99; Cu -0.01 5.61 -0.01; Cu 5.37 -0.69 -2.12; Cu 5.37 -0.69 2.12; Cu -5.37 -0.69 2.12; Cu -5.37 -0.69 -2.12; Cu 0.00 4.39 3.83; Cu -0.01 4.39 -3.84; Cu 0.00 -3.52 4.97; Cu -0.01 -3.52 -4.98; Cu -0.01 -0.13 6.09; Cu 1.78 -1.82 5.54; Cu 1.78 -1.82 -5.54; Cu -1.79 -1.82 5.54; Cu -0.01 -0.13 -6.10; Cu -1.79 -1.82 -5.54; Cu 3.57 2.14 4.98; Cu 3.57 2.14 -4.99; Cu -3.58 2.14 4.98; Cu -3.58 2.14 -4.98; Cu 5.37 0.43 4.40; Cu 5.36 0.43 -4.41; Cu -5.37 0.43 4.40; Cu -5.37 0.43 -4.41; Cu 1.78 3.83 5.55; Cu 1.78 3.83 -5.56; Cu -1.79 3.83 5.55; Cu -1.79 3.83 -5.56; Cu 3.57 -0.13 6.10; Cu 3.57 -0.13 -6.10; Cu 1.78 1.57 6.66; Cu -3.58 -0.13 6.10; Cu -1.79 1.57 6.66; Cu -3.58 -0.13 -6.10; Cu 1.78 1.57 -6.67; Cu -1.80 1.57 -6.67; Cu -0.01 -2.39 7.24; Cu -0.01 -2.39 -7.25; Cu -0.01 3.27 7.26; Cu -0.01 3.27 -7.26; Cu 1.78 -4.08 6.67; Cu 1.78 -4.08 -6.67; Cu -1.79 -4.08 6.67; Cu -1.79 -4.08 -6.67; Cu 1.78 -0.70 7.81; Cu 1.78 -0.70 -7.81; Cu -1.79 -0.70 7.81; Cu -1.79 -0.70 -7.81; Cu 0.00 5.52 6.10; Cu -0.01 5.52 -6.10; Cu -0.01 0.98 8.34; Cu -0.01 0.98 -8.34; Cu 3.57 -2.38 7.25; Cu 3.57 -2.38 -7.25; Cu -3.58 -2.39 7.24; Cu -3.58 -2.39 -7.25; Cu 3.57 0.98 8.34; Cu 3.57 0.98 -8.35; Cu -3.58 0.98 8.34; Cu -3.58 0.98 -8.35; Cu 5.36 -0.69 7.81; Cu 5.35 -0.69 -7.81; Cu -5.37 -0.69 7.81; Cu 1.78 2.72 8.93; Cu -5.37 -0.69 -7.81; Cu -1.80 2.72 8.93; Cu 1.78 2.72 -8.93; Cu -1.80 2.72 -8.93; Cu -0.01 -4.67 8.34; Cu 1.78 -2.93 8.93; Cu -0.01 -4.67 -8.35; Cu 1.78 -2.93 -8.93; Cu -1.80 -2.93 8.93; Cu -1.79 -2.93 -8.93; Cu -0.01 -1.27 9.53; Cu -0.01 -1.27 -9.54; Cu 1.78 0.43 10.07; Cu 1.78 0.43 -10.07; Cu -1.80 0.43 10.07; Cu -1.80 0.43 -10.07; Cu 3.57 -1.27 9.54; Cu 3.57 -1.27 -9.54; Cu -3.58 -1.27 9.54; Cu -3.58 -1.27 -9.54; Cu -0.01 4.38 9.54; Cu -0.01 4.38 -9.54; Cu -0.01 2.16 10.49; Cu -0.01 2.16 -10.49; Cu -0.01 -3.50 10.49; Cu -0.01 -3.50 -10.49; Cu 3.57 2.16 10.49; Cu 3.57 2.16 -10.49; Cu -3.58 2.16 10.49; Cu -3.58 2.16 -10.49; Cu 5.36 0.43 10.07; Cu 5.36 0.43 -10.07; Cu -5.37 0.43 10.07; Cu -5.37 0.43 -10.07; Cu -0.01 -0.08 11.63; Cu 1.78 -1.92 11.63; Cu -1.80 -1.92 11.63; Cu 3.57 -0.08 11.63; Cu -3.58 -0.08 11.63; Cu 1.78 3.74 11.63; Cu -1.80 3.74 11.63; Cu -0.01 5.57 11.63"}, "run_times": ["relaxations with the learned potential PET-MAD, which propose the guest's sites, 3 runs (108 to 160 atoms): 96 to 564 s each on 16 vCPUs (AMD EPYC).", "r²SCAN relaxation, 6 runs (108 to 160 atoms): 95 to 452 s each on 8 vCPUs (AMD EPYC).", "r²SCAN single point, with a search for lower electronic states, in the DFT code, 2 runs (108 atoms): 354 to 633 s each on 16 vCPUs (AMD EPYC).", "PBEsol stresses of the perfect crystal, for its lattice, in the DFT code (1 atoms): 4 s on 16 vCPUs (AMD EPYC).", "PBEsol single point, with a search for lower electronic states, in the DFT code, 2 runs (108 atoms): 319 to 601 s each on 8 vCPUs (AMD EPYC).", "RPBE stresses of the perfect crystal, for its lattice, in the DFT code (1 atoms): 5 s on 16 vCPUs (AMD EPYC).", "RPBE single point, with a search for lower electronic states, in the DFT code, 2 runs (108 atoms): 466 to 1,300 s each on 8 vCPUs (AMD EPYC).", "r²SCAN relaxation, 11 runs (160 atoms): 11 to 37 s each on one H200.", "r²SCAN relaxation (160 atoms): 20 s on one H100.", "r²SCAN single point, with a search for lower electronic states, in the DFT code, 12 runs (160 atoms): 39 to 117 s each on one H200.", "PBEsol single point, with a search for lower electronic states, in the DFT code, 3 runs (160 atoms): 28 to 37 s each on one H200.", "PBEsol single point, with a search for lower electronic states, in the DFT code (160 atoms): 26 s on one H100.", "RPBE single point, with a search for lower electronic states, in the DFT code, 4 runs (160 atoms): 26 to 42 s each on one H200.", "r²SCAN relaxation (160 atoms): 147 s on 16 vCPUs (AMD EPYC).", "PBEsol single point, with a search for lower electronic states, in the DFT code (160 atoms): 970 s on 16 vCPUs (AMD EPYC).", "RPBE single point, with a search for lower electronic states, in the DFT code (160 atoms): 917 s on 16 vCPUs (AMD EPYC)."]}